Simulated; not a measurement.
{"solid": "NbCl4", "about": "A crystal that was tested as a rival to conductors in their atomic layer deposition. It may be unstable, or no solid at these temperatures. It was relaxed from a database's structure, with no shaking. No other forms were searched, so this needn't be the lowest or the usual one.", "method": "Plane-wave PAW DFT, with no Hubbard U or spin–orbit coupling. rev-vdW-DF2 made the structures, and the other functionals are single points on those. Each energy had a search for lower electronic states, and is extrapolated to no smearing. optB88-vdW is close kin to rev-vdW-DF2, so their agreement shows little, and RPBE has no dispersion, which leaves layered and molecular crystals strained or unbound. Every functional's thermal terms come from rev-vdW-DF2's harmonic phonons (by phonopy), at a fixed volume, with no electronic, magnetic or configurational entropy. Melting, sublimation and other changes of phase are ignored.", "lab_check": "This sort of solid hasn't been checked against measurements here.", "formation_in_eV_an_atom": {"from": "solid Nb and Cl₂ as an ideal gas at 1 bar", "static_energy": {"rev-vdW-DF2": -1.473, "r²SCAN+rVV10": -1.618, "optB88-vdW": -1.555, "RPBE": -1.212}, "agreement_on_that": "The methods agree on the sign, and range over 0.41 eV an atom, or 28% of their mean.", "enthalpy_at_298_K": {"rev-vdW-DF2": -1.456, "r²SCAN+rVV10": -1.601, "optB88-vdW": -1.539, "RPBE": -1.196}, "free_energy_at_200_°C": {"rev-vdW-DF2": -1.143, "r²SCAN+rVV10": -1.288, "optB88-vdW": -1.225, "RPBE": -0.883}, "free_energy_at_300_°C": {"rev-vdW-DF2": -1.079, "r²SCAN+rVV10": -1.224, "optB88-vdW": -1.162, "RPBE": -0.819}, "free_energy_at_400_°C": {"rev-vdW-DF2": -1.016, "r²SCAN+rVV10": -1.161, "optB88-vdW": -1.099, "RPBE": -0.756}}, "in_rev-vdW-DF2": {"space_group": "C2/m (12)", "volume_in_Å³_an_atom": 24.72, "shortest_distances_in_Å": {"Cl–Cl": 3.338, "Cl–Nb": 2.314, "Nb–Nb": 3.002}, "structure": {"cell": {"a_Å": 6.815, "b_Å": 6.815, "c_Å": 8.234, "alpha": 125.216, "beta": 125.216, "gamma": 60.066}, "fractional_positions": "Nb 0.2201 0.7799 0.0000; Nb 0.7799 0.2201 0.0000; Cl 0.3110 0.3110 0.8431; Cl 0.6890 0.6890 0.1569; Cl 0.2161 0.2161 0.1789; Cl 0.7839 0.7839 0.8211; Cl 0.7862 0.2756 0.3079; Cl 0.7244 0.2138 0.6921; Cl 0.2138 0.7244 0.6921; Cl 0.2756 0.7862 0.3079"}, "phonons": {"atoms_in_the_supercell": 30, "highest_in_cm⁻¹_with_no_LO–TO_splitting": 412, "zero_point_energy_in_eV_an_atom": 0.036, "entropy_at_298_K_in_J/K_a_mole_of_formula_units": 161.9}}, "Kohn–Sham_gap_in_eV_on_the_k-mesh,_which_can_miss_the_band_edges_or_a_crossing": {"rev-vdW-DF2": 0.97, "r²SCAN+rVV10": 1.23, "optB88-vdW": 0.99, "RPBE": 1.02}, "run_times": ["rev-vdW-DF2 relaxation of a crystal (10 atoms): 12 s on 16 vCPUs (AMD EPYC).", "rev-vdW-DF2 single point, with a search for lower electronic states (10 atoms): 16 s on 16 vCPUs (AMD EPYC).", "r²SCAN+rVV10 single point, with a search for lower electronic states (10 atoms): 32 s on 16 vCPUs (AMD EPYC).", "optB88-vdW single point, with a search for lower electronic states (10 atoms): 15 s on 16 vCPUs (AMD EPYC).", "RPBE single point, with a search for lower electronic states (10 atoms): 13 s on 16 vCPUs (AMD EPYC).", "rev-vdW-DF2 forces for phonopy's finite displacements, in the DFT code (30 atoms): 61 s on 16 vCPUs (AMD EPYC)."]}